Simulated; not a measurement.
{"property": "segregation of a dopant, solute or vacancy to a planar fault", "host": "ZnS", "host_structure": "zinc-blende", "fault": "intrinsic stacking fault on (1 1 1)", "guest": "Cd on a site of Zn, neutral", "series": ["Guests on sites of Zn at the intrinsic stacking fault on (1 1 1) in zinc-blende ZnS"], "definition": "A segregation energy is that of the cell with the guest at a site, less that with it at the reference, 12.1 Å from the fault's middle. A negative one means that the fault binds the guest. The record is for this charge alone, which needn't be the stable one.", "method": "r²SCAN, with plane waves and PAW, in a fixed periodic cell of 192 sites, in which the faults lie 25 Å apart and the guest 13.2 Å from its images. The learned potential PET-MAD, which knows no charge, relaxed 24 starts, with the guest or its neighbours pushed off each site. r²SCAN relaxed every atom, from each ideal site, shaken and without symmetry. The plane waves faded out smoothly about a cutoff of 390 eV, with Gaussian smearing of 0.01 eV, and energies are taken to zero width. The k-mesh was 2×2×1, shifted off Γ. The DFT code's search for lower electronic states ran on each final structure, and included magnetic ones. HSE06 and PBEsol repeated the main sites as single points on r²SCAN's structures, at 300 and 300 eV. The structures were scaled by 0.994 for PBEsol, which brings the pure host to that functional's own volume. There is no spin–orbit coupling, and no vibration or temperature. Neighbours are listed out to 2.85 Å, or to 1.22 times the nearest one's distance if that is more.", "known_errors": "No segregation energy has been checked against a measurement. Wider or longer cells moved ten guests' energies by 0.003 eV (3%) on average, and at most by 0.019. A search with about three times the starts, and harder shakes, changed one of 32 cases drawn at random by over 0.01 eV: an interstitial H, by 0.08. None of those guests had a lone pair.", "segregation_energy_on_the_site_nearest_the_fault's_middle_eV": {"r2SCAN": -0.022, "HSE06": -0.016, "PBEsol": -0.02}, "agreement": "The methods agree on the sign. They span 0.006, or 31% of their mean size.", "sites": [{"height_ang": 0.39, "segregation_energy_eV": {"r2SCAN": -0.022, "HSE06": -0.016, "PBEsol": -0.02}, "r2SCAN": {"without_the_guest": {"stacking": "hexagonal", "neighbours_ang": "4 S at 2.337", "bader_charge_e": 0.98}, "neighbours_ang": "4 S at 2.501", "move_off_the_site_ang": 0.0, "bader_charge_e": 0.93, "gap_on_a_mesh_that_misses_the_band_edges_eV": 3.33}}, {"height_ang": -2.73, "segregation_energy_eV": {"r2SCAN": -0.013, "HSE06": -0.01, "PBEsol": -0.012}, "r2SCAN": {"without_the_guest": {"stacking": "hexagonal", "neighbours_ang": "4 S at 2.337", "bader_charge_e": 0.97}, "neighbours_ang": "4 S at 2.498", "move_off_the_site_ang": 0.0, "bader_charge_e": 0.93, "gap_on_a_mesh_that_misses_the_band_edges_eV": 3.33}}, {"height_ang": 3.51, "segregation_energy_eV": {"r2SCAN": -0.009}, "r2SCAN": {"without_the_guest": {"stacking": "cubic", "neighbours_ang": "4 S at 2.334", "bader_charge_e": 0.97}, "neighbours_ang": "4 S at 2.499", "move_off_the_site_ang": 0.0, "bader_charge_e": 0.93, "gap_on_a_mesh_that_misses_the_band_edges_eV": 3.33}}, {"height_ang": -5.85, "segregation_energy_eV": {"r2SCAN": 0.001}, "r2SCAN": {"without_the_guest": {"stacking": "cubic", "neighbours_ang": "4 S at 2.334", "bader_charge_e": 0.97}, "neighbours_ang": "4 S at 2.498", "move_off_the_site_ang": 0.0, "bader_charge_e": 0.92, "gap_on_a_mesh_that_misses_the_band_edges_eV": 3.32}}, {"height_ang": 9.73, "segregation_energy_eV": {"r2SCAN": 0.0}, "r2SCAN": {"without_the_guest": {"stacking": "cubic", "neighbours_ang": "4 S at 2.334", "bader_charge_e": 0.97}, "neighbours_ang": "4 S at 2.498", "move_off_the_site_ang": 0.0, "bader_charge_e": 0.92, "gap_on_a_mesh_that_misses_the_band_edges_eV": 3.32}}, {"height_ang": -12.07, "role": "the reference", "stands_at_eV": 0.0, "r2SCAN": {"without_the_guest": {"stacking": "cubic", "neighbours_ang": "4 S at 2.334", "bader_charge_e": 0.97}, "neighbours_ang": "4 S at 2.498", "move_off_the_site_ang": 0.0, "bader_charge_e": 0.92, "gap_on_a_mesh_that_misses_the_band_edges_eV": 3.32}}], "change_in_the_fault's_energy_for_each_percent_of_those_sites_mJ_per_m2": {"about": "It's an estimate for dilute guests spread at random, with no segregation. One part sums the energies on the 4 atomic planes of Zn nearest the fault, and is uncertain by about 0.3, from the reference alone. The other is from the fault's own stress, as each per cent changes the lattice by +0.088%, taken as alike along all axes.", "r2SCAN": -0.3, "its_parts": {"from_the_sites": -0.5, "from_the_lattice": 0.2}}, "relaxation_volume_at_the_reference_from_the_cell's_pressure_r2SCAN_ang3": 10.4, "clean_fault_r2SCAN": {"energy_mJ_per_m2": 12.4, "expansion_along_the_normal_ang": 0.019, "volume_for_each_site_ang3": 19.59}, "perfect_crystal_r2SCAN": {"space_group": "F-43m (216)", "unstrained_cell_to_which_the_indices_refer": {"a_ang": 5.39, "b_ang": 5.39, "c_ang": 5.39, "alpha": 90.0, "beta": 90.0, "gamma": 90.0}, "bulk_modulus_at_fixed_shape_and_sites_GPa": 79, "unstrained_gap_eV": 2.71}, "structures_r2SCAN": {"about": "The atoms are those nearest the guest, in Å from it, with z along the fault's normal.", "cell_ang": [[11.435, -6.602, 0.0], [0.0, 13.203, 0.0], [0.0, 0.0, 24.915]], "at_a_height_of_0.39_ang": ["Cd 0.000 0.000 0.000", "S -2.039 -1.178 -0.840", "S 0.000 0.000 2.501", "S 0.000 2.355 -0.840", "S 2.040 -1.178 -0.840", "Zn 1.925 3.341 0.000", "Zn 3.855 -0.004 0.001", "Zn -1.931 -3.337 0.001", "Zn 1.931 -3.337 0.001", "Zn -3.855 -0.004 0.000", "Zn -1.925 3.341 0.001", "Zn 0.000 2.228 3.156", "Zn 1.930 -1.114 3.156", "Zn -1.930 -1.114 3.156", "Zn -1.929 -1.114 -3.163", "Zn 0.000 2.227 -3.163", "Zn 1.929 -1.114 -3.163", "S 0.000 0.000 -3.890"], "at_the_reference": ["Cd 0.000 0.000 0.000", "S 2.037 1.176 -0.839", "S 0.000 -2.352 -0.839", "S -2.037 1.176 -0.839", "S 0.000 0.000 2.499", "Zn 1.929 3.337 -0.003", "Zn -1.926 -3.339 -0.002", "Zn -3.854 0.001 -0.002", "Zn -1.928 3.337 -0.002", "Zn 3.855 0.002 -0.002", "Zn 1.926 -3.339 -0.002", "Zn -1.930 -1.114 3.152", "Zn 1.930 -1.114 3.152", "Zn 0.000 2.228 3.152", "Zn 1.930 1.114 -3.158", "Zn 0.000 -2.228 -3.158", "Zn -1.930 1.114 -3.158"]}, "run_times": ["r²SCAN relaxation of the perfect crystal, in the DFT code (2 atoms): 7 s on 8 vCPUs (AMD EPYC).", "r²SCAN relaxation of a fault, with single points of it and of the perfect crystal, in the DFT code (16 atoms): 29 s on 16 vCPUs (AMD EPYC).", "a search of a guest's sites and forms on the learned potential PET-MAD (192 atoms): 78 s on 16 vCPUs (Intel Xeon).", "r²SCAN runs of the wide cell without a guest, in the DFT code, 2 runs (192 atoms): 27 to 81 s each on 16 vCPUs (AMD EPYC, AMD EPYC 9755).", "r²SCAN relaxation and single point of a guest at one site, in the DFT code, 6 runs (192 atoms): 440 to 527 s each on 16 vCPUs (AMD EPYC 9755, Intel Xeon 6975P-C).", "HSE06 single points on r²SCAN's structures, in the DFT code (192 atoms): 45 s on one H100.", "PBEsol search for the perfect crystal's volume, in the DFT code (2 atoms): 4 s on 8 vCPUs (AMD EPYC).", "PBEsol single points on r²SCAN's structures, in the DFT code, 3 runs (192 atoms): 152 to 202 s each on 16 vCPUs (AMD EPYC 9755)."]}